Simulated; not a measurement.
{"subject": "Diffusion of B in place of Si, with one Si vacancy, along the Σ11 (113)[1-10] symmetric tilt boundary of CoSi2 (fluorite)", "series": ["Vacancies, alone or with a guest, diffusing along the Σ11 (113)[1-10] symmetric tilt boundary of CoSi2 (fluorite), in which the moving element changes", "Diffusion of B in place of Si, with one Si vacancy, along grain boundaries of CoSi2 (fluorite), in which the boundary changes"], "method": "Plane-wave PAW r²SCAN, at a cutoff of 510 eV, with no spin–orbit coupling, zero-point energy, tunnelling or entropy. The periodic cell has 180 sites and one defect, 8.4 Å from its images. Its size is fixed, as are the atoms at its second boundary, 12.1 Å away. The perfect crystal's cell has 96 sites, and meshes that are about as dense. The perfect crystal's lowest form was also relaxed in r²SCAN in a cell of 324 sites. That changes its lowest energy by -0.14 eV in r²SCAN, and the segregation energies count from there. PBEsol and RPBE take r²SCAN's change. The perfect crystal's barriers are still the smaller cell's. A learned potential proposed the defect's forms and the hops between them, some of several atoms at once, within about 4.5 Å of the boundary. An optimiser of ours then relaxed on r²SCAN's forces the forms that might be lowest, and the forms and saddles of the lowest routes, aiming at 0.03 eV/Å, on 4 k-points and with a Gaussian smearing of 0.25 eV. Those runs had no spin. It passed by those of the host's hops that the potential, corrected by the case's DFT results, put about 0.3 eV or more under their route's top. Hops in which atoms pass from site to site in a ring round the cell, or that take an antisite about half its width from the rest of the defect, were left out. Each relaxed hop was traced from end to end, in steps that move no atom by more than about 1 Å, so a short one may have no points but its ends and its top. No frequencies were calculated. Each energy is a single point on 25 k-points, with a search for lower electronic states, extrapolated from a smearing of 0.15 eV. There the program solves a few k-points and interpolates to the rest, and the search's trials take a coarser mesh. The other methods are such single points on r²SCAN's deciding structures, on 25 k-points, scaled to their own volume of CoSi2: PBEsol (390 eV, lengths × 0.9993) and RPBE (390 eV, lengths × 1.0144). Lengths, charges and moments are r²SCAN's. A route is a chain of hops that carries B on without end, at least partly along the named direction, and its migration barrier is its highest point over that defect's lowest form. A guest and its vacancy or extra atom travel together, within about half the cell's width, so routes on which they part are left out. Of the host's atoms only Si was sent from site to site, so forms and routes with antisites weren't sought, though any that turned up count. They could raise or lower the barrier. Each migration barrier counts from the lowest state in its own cell, so where the boundary binds the mover it can have a higher one than the crystal and still carry more.", "known_errors": "In random cases without a gap, a second search, twice as hard and on another potential, changed the easiest direction's value by 0.03 eV on average (2% of the mean value), and by over 0.1 eV in 4 of 32, and the other direction's by 0.02 eV on average (1% of the mean value), and by over 0.1 eV in 3 of 32. In tests, mostly of metals' grain boundaries, a new search in a cell of about twice the area changed the easiest direction's value by 0.15 eV on average (8% of the mean value), and by over 0.1 eV in 7 of 12, and the other direction's by 0.13 eV on average (6% of the mean value), and by over 0.1 eV in 3 of 11. One ordered boundary or interface at 0 K isn't a real one, which is more disordered and has many routes. ", "lab_check": "Too few measurements could be compared to pass or fail our migration barriers in conducting compounds. The mean error of r²SCAN was 1.56 eV for 3 loosely measured activation energies of guests in films of TiN (205% of their size, with all of ours too high). Such measurements disagree widely, and a film may have open gaps between its grains.", "clean_boundary": {"method": "r²SCAN", "crystal": "fluorite", "sigma": 11, "disorientation_deg": 50.48, "energy_J_m2": 1.024, "excess_volume_A": 0.06, "roomiest_hole_radius_A": 2.29, "roomiest_hole_radius_in_the_bulk_A": 2.3, "repeat_in_coincidence_cells": 2, "found_by": "A search of 2,272 trials on interatomic potentials, ranked by the learned PET-MAD, varied the grains' slide, the boundary's number of atoms and its repeat, at the crystal's composition. r²SCAN relaxed the lowest candidates, and this is the lowest of those that ended soundly, or the simplest that ties with it."}, "doubts": ["At the boundary a lone Si vacancy's lowest form has antisites in r²SCAN. Those weren't sought systematically beside the guest, so the pair may be only metastable, and its values don't compare with that vacancy's."], "in_the_perfect_crystal": [{"defect": "B in place of Si, with one Si vacancy", "searched": {"PET-MAD": {"starts": 109, "forms": 23, "paths": 310}, "r²SCAN": {"forms": 7, "paths": 3, "further_tops_looked_at": 8}}, "forms": [{"form": "A", "B": {"neighbours_A": {"Co": [2.0, 2.1, 2.11, 2.15], "Si": [2.29, 2.29, 2.46]}, "next_atom_beyond_those_A": 3.11, "Voronoi_volume_A3": 11.1, "from_the_nearest_Si_site_A": 0.45, "Bader_charge_e": -0.33}, "emptiest_Si_site_before_it_was_emptied": {"neighbours_A": {"Co": [2.3, 2.3, 2.3, 2.3], "Si": [2.66, 2.66, 2.66, 2.66, 2.66, 2.66]}, "next_atom_beyond_those_A": 3.76, "Voronoi_volume_A3": 13.5}, "nearest_atom_to_that_site_now_A": 2.06, "B_to_that_A": 2.83, "over_the_lowest_form_eV": {"r²SCAN": 0.0}}, {"form": "B", "B": {"neighbours_A": {"Co": [2.06, 2.12, 2.12, 2.12], "Si": [2.25, 2.25, 2.25]}, "next_atom_beyond_those_A": 3.23, "Voronoi_volume_A3": 10.7, "from_the_nearest_Si_site_A": 0.71, "Bader_charge_e": -0.41}, "emptiest_Si_site_before_it_was_emptied": {"neighbours_A": {"Co": [2.3, 2.3, 2.3, 2.3], "Si": [2.66, 2.66, 2.66, 2.66, 2.66, 2.66]}, "next_atom_beyond_those_A": 3.76, "Voronoi_volume_A3": 13.5}, "nearest_atom_to_that_site_now_A": 1.83, "B_to_that_A": 3.89, "over_the_lowest_form_eV": {"r²SCAN": 0.1}}], "main_hops": [{"hop": 1, "between_forms": ["one that isn't listed", "one that isn't listed"], "atoms_that_move_A": [["Si", 2.62]], "Si_at_the_top": {"neighbours_A": {"Co": [2.16, 2.17]}, "next_atom_beyond_those_A": 2.52, "Voronoi_volume_A3": 15.8, "Bader_charge_e": 0.56}, "top_over_the_lowest_form_eV": {"r²SCAN": 1.41}}, {"hop": 2, "between_forms": ["A", "A"], "atoms_that_move_A": [["B", 3.06]], "B_at_the_top": {"neighbours_A": {"Co": [1.84, 1.84]}, "next_atom_beyond_those_A": 2.99, "Voronoi_volume_A3": 15.1, "Bader_charge_e": 0.13}, "top_over_its_two_ends_eV": {"r²SCAN": [1.41, 1.41]}, "top_over_the_lowest_form_eV": {"r²SCAN": 1.41}}], "lowest_route_in_any_direction": {"hops_in_a_repeat": 10, "repeat_A": 3.76, "highest_hop": 2, "migration_barrier_eV": {"r²SCAN": 1.41, "PBEsol": 1.5, "RPBE": 1.35}}}], "at_the_boundary": [{"defect": "B in place of Si, with one Si vacancy", "searched": {"PET-MAD": {"starts": 700, "forms": 402, "paths": 651}, "r²SCAN": {"forms": 21, "paths": 16, "further_tops_looked_at": 50}}, "forms": [{"form": "A", "B": {"height_A": 1.16, "neighbours_A": {"Si": [2.03, 2.31, 2.39, 2.49], "Co": [2.11, 2.11, 2.4]}, "next_atom_beyond_those_A": 2.84, "Voronoi_volume_A3": 11.7, "from_the_nearest_Si_site_A": 0.05}, "emptiest_Si_site_before_it_was_emptied": {"height_A": 1.13, "neighbours_A": {"Co": [2.2, 2.22, 2.46, 2.47], "Si": [2.27, 2.46, 2.52, 2.63, 2.68, 2.71]}, "next_atom_beyond_those_A": 3.42, "Voronoi_volume_A3": 12.1}, "nearest_atom_to_that_site_now_A": 1.95, "B_to_that_A": 4.41, "over_the_lowest_form_eV": {"r²SCAN": 0.0}}, {"form": "B", "B": {"height_A": 1.15, "neighbours_A": {"Si": [2.03, 2.32, 2.41, 2.47], "Co": [2.11, 2.11, 2.43]}, "next_atom_beyond_those_A": 2.85, "Voronoi_volume_A3": 11.7, "from_the_nearest_Si_site_A": 0.05}, "emptiest_Si_site_before_it_was_emptied": {"height_A": 1.13, "neighbours_A": {"Co": [2.2, 2.22, 2.46, 2.47], "Si": [2.27, 2.46, 2.52, 2.63, 2.68, 2.71]}, "next_atom_beyond_those_A": 3.42, "Voronoi_volume_A3": 12.1}, "nearest_atom_to_that_site_now_A": 1.95, "B_to_that_A": 4.37, "over_the_lowest_form_eV": {"r²SCAN": 0.01}}, {"form": "C", "B": {"height_A": 1.19, "neighbours_A": {"Co": [2.04, 2.08], "Si": [2.04, 2.23]}, "next_atom_beyond_those_A": 2.6, "Voronoi_volume_A3": 12.1, "from_the_nearest_Si_site_A": 0.3}, "emptiest_Si_site_before_it_was_emptied": {"height_A": 1.13, "neighbours_A": {"Co": [2.2, 2.22, 2.46, 2.47], "Si": [2.27, 2.46, 2.52, 2.63, 2.68, 2.71]}, "next_atom_beyond_those_A": 3.42, "Voronoi_volume_A3": 12.1}, "nearest_atom_to_that_site_now_A": 1.91, "B_to_that_A": 3.78, "over_the_lowest_form_eV": {"r²SCAN": 0.09}}, {"form": "D", "B": {"height_A": 1.19, "neighbours_A": {"Co": [2.03, 2.09], "Si": [2.04, 2.23]}, "next_atom_beyond_those_A": 2.57, "Voronoi_volume_A3": 12.1, "from_the_nearest_Si_site_A": 0.28}, "emptiest_Si_site_before_it_was_emptied": {"height_A": 1.13, "neighbours_A": {"Co": [2.2, 2.22, 2.46, 2.47], "Si": [2.27, 2.46, 2.52, 2.63, 2.68, 2.71]}, "next_atom_beyond_those_A": 3.42, "Voronoi_volume_A3": 12.1}, "nearest_atom_to_that_site_now_A": 1.89, "B_to_that_A": 3.73, "over_the_lowest_form_eV": {"r²SCAN": 0.1}}, {"form": "E", "B": {"height_A": 1.17, "neighbours_A": {"Si": [2.07, 2.36, 2.43, 2.49], "Co": [2.1, 2.13, 2.36, 2.42]}, "next_atom_beyond_those_A": 2.76, "Voronoi_volume_A3": 10.8, "from_the_nearest_Si_site_A": 0.08}, "emptiest_Si_site_before_it_was_emptied": {"height_A": 1.13, "neighbours_A": {"Co": [2.21, 2.22, 2.53], "Si": [2.24, 2.51, 2.53, 2.62, 2.77, 2.78]}, "next_atom_beyond_those_A": 3.57, "Voronoi_volume_A3": 13.5}, "nearest_atom_to_that_site_now_A": 1.8, "B_to_that_A": 3.71, "over_the_lowest_form_eV": {"r²SCAN": 0.47}}, {"form": "F", "B": {"height_A": 0.08, "neighbours_A": {"Si": [1.91, 2.1, 2.12, 2.26], "Co": [2.18, 2.22, 2.47]}, "next_atom_beyond_those_A": 2.81, "Voronoi_volume_A3": 10.1, "from_the_nearest_Si_site_A": 1.6}, "emptiest_Si_site_before_it_was_emptied": {"height_A": 1.13, "neighbours_A": {"Co": [2.2, 2.22, 2.46, 2.47], "Si": [2.27, 2.46, 2.52, 2.63, 2.68, 2.71]}, "next_atom_beyond_those_A": 3.42, "Voronoi_volume_A3": 12.1}, "nearest_atom_to_that_site_now_A": 1.95, "B_to_that_A": 2.78, "host_atoms_well_off_their_sites": 1, "over_the_lowest_form_eV": {"r²SCAN": 1.11}}, {"form": "G", "B": {"height_A": 1.26, "neighbours_A": {"Co": [2.03, 2.04, 2.33], "Si": [2.29, 2.33, 2.41]}, "next_atom_beyond_those_A": 3.0, "Voronoi_volume_A3": 13.8, "from_the_nearest_Si_site_A": 0.25}, "emptiest_Si_site_before_it_was_emptied": {"height_A": 1.13, "neighbours_A": {"Co": [2.21, 2.22, 2.53], "Si": [2.24, 2.51, 2.53, 2.62, 2.77, 2.78]}, "next_atom_beyond_those_A": 3.57, "Voronoi_volume_A3": 13.5}, "nearest_atom_to_that_site_now_A": 2.23, "B_to_that_A": 2.42, "over_the_lowest_form_eV": {"r²SCAN": 1.31}}, {"form": "H", "B": {"height_A": 1.12, "neighbours_A": {"Si": [2.07, 2.39, 2.4, 2.42], "Co": [2.11, 2.15, 2.32]}, "next_atom_beyond_those_A": 2.87, "Voronoi_volume_A3": 11.8, "from_the_nearest_Si_site_A": 0.11}, "emptiest_Si_site_before_it_was_emptied": {"height_A": 1.47, "neighbours_A": {"Co": [2.31, 2.44, 2.44, 2.49], "Si": [2.52, 2.54, 2.55, 2.62, 2.86, 2.95]}, "next_atom_beyond_those_A": 3.57, "Voronoi_volume_A3": 14.2}, "nearest_atom_to_that_site_now_A": 2.22, "B_to_that_A": 3.53, "over_the_lowest_form_eV": {"r²SCAN": 1.35}}, {"form": "I", "B": {"height_A": 0.1, "neighbours_A": {"Co": [2.01, 2.02], "Si": [2.13, 2.13, 2.16, 2.2]}, "next_atom_beyond_those_A": 2.96, "Voronoi_volume_A3": 10.4, "from_the_nearest_Si_site_A": 1.88, "moment_muB": 0.0}, "emptiest_Si_site_before_it_was_emptied": {"height_A": 1.13, "neighbours_A": {"Co": [2.21, 2.22, 2.53], "Si": [2.24, 2.51, 2.53, 2.62, 2.77, 2.78]}, "next_atom_beyond_those_A": 3.57, "Voronoi_volume_A3": 13.5}, "nearest_atom_to_that_site_now_A": 1.92, "B_to_that_A": 3.32, "over_the_lowest_form_eV": {"r²SCAN": 1.61}}], "main_hops": [{"hop": 1, "between_forms": ["F", "E"], "atoms_that_move_A": [["B", 2.76], ["Si", 1.03]], "B_at_the_top": {"height_A": 0.19, "neighbours_A": {"Si": [1.98, 2.07, 2.08, 2.37, 2.39], "Co": [2.06, 2.06, 2.55]}, "next_atom_beyond_those_A": 2.98, "Voronoi_volume_A3": 9.6}, "top_over_its_two_ends_eV": {"r²SCAN": [0.69, 1.33]}, "top_over_the_lowest_form_eV": {"r²SCAN": 1.8}}, {"hop": 2, "between_forms": ["one that isn't listed", "one that isn't listed"], "atoms_that_move_A": [["Si", 2.33]], "Si_at_the_top": {"height_A": 1.46, "neighbours_A": {"Co": [2.17, 2.23]}, "next_atom_beyond_those_A": 2.59, "Voronoi_volume_A3": 15.9}, "top_over_the_lowest_form_eV": {"r²SCAN": 2.02}}, {"hop": 3, "between_forms": ["one that isn't listed", "G"], "atoms_that_move_A": [["Si", 2.28]], "Si_at_the_top": {"height_A": 1.46, "neighbours_A": {"Co": [2.15, 2.21]}, "next_atom_beyond_those_A": 2.6, "Voronoi_volume_A3": 15.9}, "top_over_the_lowest_form_eV": {"r²SCAN": 2.11}}, {"hop": 4, "between_forms": ["H", "G"], "atoms_that_move_A": [["Si", 2.41]], "Si_at_the_top": {"height_A": 1.4, "neighbours_A": {"Co": [2.16, 2.23]}, "next_atom_beyond_those_A": 2.56, "Voronoi_volume_A3": 16.2}, "top_over_its_two_ends_eV": {"r²SCAN": [0.77, 0.8]}, "top_over_the_lowest_form_eV": {"r²SCAN": 2.12}}, {"hop": 5, "between_forms": ["I", "D"], "atoms_that_move_A": [["B", 3.09]], "B_at_the_top": {"height_A": 0.57, "neighbours_A": {"Si": [2.04, 2.09, 2.32, 2.56], "Co": [2.09, 2.46]}, "next_atom_beyond_those_A": 2.87, "Voronoi_volume_A3": 11.8}, "top_over_its_two_ends_eV": {"r²SCAN": [1.2, 2.71]}, "top_over_the_lowest_form_eV": {"r²SCAN": 2.81}}], "lowest_route_along_[1-10]": {"hops_in_a_repeat": 13, "repeat_A": {"[1-10]": 7.52, "[33-2]": 0.0}, "highest_hop": 4, "migration_barrier_eV": {"r²SCAN": 2.12, "PBEsol": 2.01, "RPBE": 1.85}}, "lowest_route_along_[33-2]": {"hops_in_a_repeat": 13, "repeat_A": {"[1-10]": 1.88, "[33-2]": 6.23}, "highest_hop": 5, "migration_barrier_eV": {"r²SCAN": 2.81, "PBEsol": 2.58, "RPBE": 2.36}}}], "result": {"in the perfect crystal": {"migration_barrier_eV": {"r²SCAN": 1.41, "PBEsol": 1.5, "RPBE": 1.35}}, "along [1-10]": {"migration_barrier_eV": {"r²SCAN": 2.12, "PBEsol": 2.01, "RPBE": 1.85}}, "along [33-2]": {"migration_barrier_eV": {"r²SCAN": 2.81, "PBEsol": 2.58, "RPBE": 2.36}}, "segregation_energy_eV_negative_if_bound": {"r²SCAN": -2.3, "PBEsol": -2.3, "RPBE": -1.9}, "easiest_top_over_the_lowest_state_in_the_perfect_crystal_eV": {"r²SCAN": -0.18, "PBEsol": -0.3, "RPBE": -0.06}, "easiest_direction_less_the_perfect_crystal_eV": {"r²SCAN": 0.71, "PBEsol": 0.51, "RPBE": 0.49}, "agreement": "The methods agree on the sign. In r²SCAN, PBEsol and RPBE the migration barrier is higher along the boundary. They span 0.22 eV, or 31% of the largest.", "with_the_segregation_energy_counted": {"about": "That difference plus the segregation energy is the change in the activation energy of the flux that this defect carries, while it's dilute and in equilibrium with the perfect crystal. A strongly bound one soon fills its sites, and then gains less. Another defect may carry more.", "easiest_direction_less_the_perfect_crystal_eV": {"r²SCAN": -1.59, "PBEsol": -1.8, "RPBE": -1.41}, "agreement": "The methods agree on the sign. In r²SCAN, PBEsol and RPBE that flux has a lower activation energy along the boundary. They span 0.39 eV, or 22% of the largest."}, "log10_rates": {"about": "The common logarithm of (kT/h) exp(−E/kT), per second, with that migration barrier as E. The prefactor is assumed, and entropies and correlation are left out, so it may be off by a few powers of ten. It's for a defect that is already there.", "at_100_C": {"easiest direction": {"r²SCAN": -15.7, "PBEsol": -14.3, "RPBE": -12.1, "spread": 3.6}, "perfect crystal": {"r²SCAN": -6.2, "PBEsol": -7.4, "RPBE": -5.3, "spread": 2.1}}, "at_400_C": {"easiest direction": {"r²SCAN": -2.7, "PBEsol": -1.9, "RPBE": -0.7, "spread": 2.0}, "perfect crystal": {"r²SCAN": 2.6, "PBEsol": 1.9, "RPBE": 3.0, "spread": 1.1}}}}, "structures": {"of": "B in place of Si, with one Si vacancy, at the boundary, relaxed in r²SCAN", "cell_A": [[9.3966, 6.233, 0.0], [-5.638, 6.233, 0.0], [0.0, 0.0, 24.167]], "boundary_at_z_A": 12.08, "symbols": "Co Co Co Co Co Co Si Si Si Si Si Si Si Si Si Si Si Si Si Si Si Si Si Si Si Si Co Co Co Co Co Co Co Co Co Co Co Co Co Co Co Co Co Co Co Co Co Co Co Co Co Co Co Co Co Co Co Co Co Co Co Co Co Co Co Co Co Co Co Co Co Co Co Co Co Co Co Co Co Co Si Si Si Si Si Si Si Si Si Si Si Si Si Si Si Si Si Si Si Si Si Si Si Si Si Si Si Si Si Si Si Si Si Si Si Si Si Si Si Si Si Si Si Si Si Si Si Si Si Si Si Si Si Si Si Si Si Si Si Si Si Si Si Si Si Si Si Si Si Si Si Si Si Si Si Si Si Si Si Si Si Si Si Si Si Si Si Si Si Si Si Si Si Si Si Si Si Si B", "lowest_form_A": [[7.51, 2.23, 22.85], [1.81, 0.6, 24.09], [5.7, 0.65, 24.14], [9.39, 8.46, 22.85], [3.69, 6.83, 24.09], [7.58, 6.89, 24.14], [5.77, 3.02, 0.04], [1.75, 3.0, 0.04], [3.74, 4.72, 1.1], [7.53, 4.78, 1.14], [3.75, 0.21, 1.38], [7.53, 0.15, 1.49], [1.9, 6.19, 22.57], [3.75, 0.09, 22.69], [7.52, 4.69, 23.04], [3.75, 4.53, 23.04], [7.65, 9.26, 0.04], [3.63, 9.23, 0.04], [5.62, 10.95, 1.1], [9.41, 11.02, 1.14], [5.63, 6.44, 1.38], [9.41, 6.39, 1.49], [3.78, 12.42, 22.57], [5.63, 6.33, 22.69], [9.4, 10.92, 23.04], [5.63, 10.76, 23.04], [5.64, 4.11, 2.04], [1.87, 4.05, 2.06], [3.76, 1.21, 3.47], [7.51, 1.21, 3.5], [3.76, 4.63, 5.28], [7.52, 4.64, 5.3], [1.89, 1.75, 6.75], [5.63, 1.76, 6.8], [5.63, 5.18, 8.54], [1.86, 5.19, 8.56], [7.5, 2.33, 10.05], [3.77, 2.33, 10.05], [1.87, 4.01, 10.8], [7.58, 5.64, 12.03], [3.67, 5.63, 12.06], [3.77, 2.1, 14.0], [7.47, 2.17, 14.1], [5.62, 5.0, 15.5], [1.89, 5.0, 15.53], [5.63, 1.6, 17.28], [1.89, 1.59, 17.31], [7.51, 4.49, 18.78], [3.76, 4.47, 18.83], [3.76, 1.05, 20.57], [7.51, 1.06, 20.58], [1.85, 3.91, 22.08], [5.66, 3.96, 22.09], [7.52, 10.34, 2.04], [3.75, 10.28, 2.06], [5.64, 7.44, 3.47], [9.39, 7.45, 3.5], [5.64, 10.86, 5.28], [9.39, 10.87, 5.3], [3.75, 7.99, 6.76], [7.52, 7.99, 6.79], [7.51, 11.43, 8.55], [3.78, 11.42, 8.57], [9.41, 8.6, 9.99], [5.61, 8.51, 10.02], [3.75, 10.24, 10.79], [9.45, 11.89, 12.07], [5.57, 11.8, 12.08], [5.63, 8.35, 14.12], [9.46, 8.4, 14.07], [7.52, 11.25, 15.51], [3.76, 11.25, 15.54], [7.53, 7.83, 17.3], [3.76, 7.82, 17.32], [9.4, 10.72, 18.78], [5.64, 10.7, 18.83], [5.64, 7.28, 20.57], [9.4, 7.3, 20.58], [3.73, 10.14, 22.07], [7.54, 10.19, 22.09], [5.64, 1.8, 2.3], [1.88, 1.77, 2.3], [3.77, 3.5, 3.3], [7.5, 3.5, 3.31], [1.88, 5.19, 4.07], [5.64, 5.2, 4.08], [1.88, 0.65, 4.75], [5.63, 0.66, 4.77], [3.76, 2.32, 5.57], [7.5, 2.33, 5.58], [1.88, 4.06, 6.49], [5.63, 4.06, 6.49], [3.74, 5.74, 7.29], [7.54, 5.74, 7.3], [7.5, 1.2, 8.0], [3.74, 1.21, 8.03], [1.9, 2.83, 8.76], [5.62, 2.88, 8.81], [7.45, 4.65, 9.73], [3.82, 4.62, 9.74], [7.45, 0.07, 10.55], [5.64, 6.16, 10.64], [1.89, 1.51, 12.9], [5.61, 1.74, 11.22], [3.61, 3.26, 12.09], [7.61, 3.26, 12.13], [5.64, 6.04, 13.45], [1.77, 6.16, 13.57], [3.75, 4.44, 14.3], [7.51, 4.47, 14.34], [5.59, 2.69, 15.23], [1.92, 2.7, 15.29], [7.51, 1.03, 16.1], [3.75, 1.03, 16.06], [7.5, 5.58, 16.77], [3.76, 5.56, 16.8], [5.63, 3.9, 17.59], [1.89, 3.89, 17.6], [7.5, 2.17, 18.49], [3.76, 2.17, 18.5], [5.64, 0.5, 19.3], [1.87, 0.5, 19.31], [1.87, 5.04, 20.02], [5.64, 5.04, 20.02], [7.51, 3.38, 20.74], [3.76, 3.34, 20.81], [1.95, 1.62, 21.75], [5.56, 1.64, 21.77], [7.52, 8.03, 2.3], [3.76, 8.0, 2.3], [5.65, 9.73, 3.3], [9.39, 9.73, 3.31], [3.76, 11.42, 4.07], [7.52, 11.43, 4.07], [3.76, 6.88, 4.75], [7.51, 6.89, 4.77], [5.64, 8.55, 5.57], [9.4, 8.56, 5.58], [3.76, 10.3, 6.47], [7.51, 10.3, 6.48], [5.64, 11.97, 7.29], [9.4, 11.97, 7.3], [9.42, 7.43, 8.0], [5.63, 7.42, 7.98], [3.75, 9.1, 8.72], [7.52, 9.13, 8.77], [9.29, 10.9, 9.78], [5.73, 10.85, 9.78], [9.53, 6.35, 10.59], [7.47, 12.48, 10.66], [3.74, 7.8, 10.96], [7.55, 7.92, 10.95], [5.53, 9.42, 12.12], [9.52, 9.49, 12.09], [7.54, 7.74, 13.18], [3.73, 7.7, 13.23], [7.58, 12.32, 13.44], [3.78, 12.33, 13.54], [5.65, 10.69, 14.33], [9.39, 10.71, 14.31], [7.54, 8.98, 15.32], [3.74, 8.98, 15.35], [9.42, 7.27, 16.08], [5.64, 7.25, 16.12], [9.4, 11.81, 16.77], [5.65, 11.8, 16.79], [7.51, 10.14, 17.61], [3.76, 10.13, 17.62], [9.41, 8.41, 18.49], [5.64, 8.4, 18.5], [7.53, 6.73, 19.31], [3.75, 6.73, 19.32], [3.75, 11.28, 20.02], [7.53, 11.28, 20.02], [9.39, 9.61, 20.75], [5.64, 9.58, 20.81], [3.83, 7.85, 21.75], [7.44, 7.88, 21.77], [5.66, 1.52, 13.24]], "top_of_the_easiest_route_A": [[7.51, 2.23, 22.85], [1.81, 0.6, 24.09], [5.7, 0.65, 24.14], [9.39, 8.46, 22.85], [3.69, 6.83, 24.09], [7.58, 6.89, 24.14], [5.77, 3.02, 0.04], [1.75, 3.0, 0.04], [3.74, 4.72, 1.1], [7.53, 4.78, 1.14], [3.75, 0.21, 1.38], [7.53, 0.15, 1.49], [1.9, 6.19, 22.57], [3.75, 0.09, 22.69], [7.52, 4.69, 23.04], [3.75, 4.53, 23.04], [7.65, 9.26, 0.04], [3.63, 9.23, 0.04], [5.62, 10.95, 1.1], [9.41, 11.02, 1.14], [5.63, 6.44, 1.38], [9.41, 6.39, 1.49], [3.78, 12.42, 22.57], [5.63, 6.33, 22.69], [9.4, 10.92, 23.04], [5.63, 10.76, 23.04], [5.64, 4.12, 2.04], [1.87, 4.05, 2.06], [3.76, 1.22, 3.45], [7.52, 1.22, 3.48], [3.75, 4.65, 5.26], [7.52, 4.66, 5.27], [1.86, 1.77, 6.73], [5.64, 1.8, 6.74], [5.64, 5.22, 8.51], [1.88, 5.18, 8.53], [7.48, 2.28, 9.99], [3.74, 2.36, 9.97], [1.89, 4.02, 10.78], [7.57, 5.63, 12.02], [3.69, 5.59, 12.08], [3.89, 2.05, 14.01], [7.39, 2.12, 14.03], [5.64, 4.99, 15.52], [1.92, 4.97, 15.56], [5.64, 1.58, 17.31], [1.9, 1.57, 17.31], [7.52, 4.48, 18.8], [3.77, 4.46, 18.84], [3.76, 1.04, 20.58], [7.52, 1.06, 20.59], [1.85, 3.91, 22.08], [5.66, 3.96, 22.1], [7.52, 10.35, 2.04], [3.75, 10.29, 2.06], [5.64, 7.46, 3.46], [9.39, 7.46, 3.49], [5.64, 10.89, 5.29], [9.39, 10.89, 5.28], [3.75, 8.0, 6.74], [7.51, 8.05, 6.8], [7.55, 11.51, 8.55], [3.73, 11.4, 8.53], [9.45, 8.54, 10.02], [5.61, 8.52, 10.02], [3.74, 10.22, 10.77], [9.54, 11.81, 12.22], [5.48, 11.77, 12.13], [5.61, 8.34, 14.12], [9.45, 8.37, 14.14], [7.52, 11.23, 15.54], [3.73, 11.21, 15.56], [7.52, 7.82, 17.33], [3.74, 7.81, 17.31], [9.4, 10.71, 18.8], [5.64, 10.69, 18.84], [5.64, 7.28, 20.58], [9.4, 7.29, 20.58], [3.73, 10.14, 22.08], [7.54, 10.19, 22.09], [5.64, 1.8, 2.29], [1.88, 1.77, 2.29], [3.77, 3.5, 3.28], [7.5, 3.51, 3.3], [1.87, 5.2, 4.05], [5.64, 5.21, 4.06], [1.88, 0.67, 4.73], [5.63, 0.68, 4.74], [3.75, 2.34, 5.54], [7.52, 2.35, 5.55], [1.88, 4.08, 6.45], [5.64, 4.09, 6.46], [3.74, 5.75, 7.27], [7.52, 5.77, 7.27], [7.5, 1.2, 7.95], [3.75, 1.26, 7.92], [1.88, 2.88, 8.69], [5.63, 2.91, 8.77], [7.4, 4.58, 9.72], [3.85, 4.63, 9.73], [7.45, 0.06, 10.58], [5.64, 6.18, 10.62], [1.98, 1.38, 10.87], [4.98, 0.74, 10.68], [3.65, 3.18, 12.08], [7.56, 3.23, 12.07], [1.93, 1.41, 13.17], [5.64, 6.02, 13.46], [1.84, 6.1, 13.61], [3.78, 4.39, 14.32], [7.5, 4.43, 14.32], [5.62, 2.69, 15.3], [1.96, 2.7, 15.33], [7.51, 1.01, 16.08], [3.78, 1.01, 16.09], [7.5, 5.56, 16.8], [3.78, 5.55, 16.82], [5.64, 3.88, 17.61], [1.89, 3.87, 17.63], [7.51, 2.17, 18.5], [3.77, 2.16, 18.51], [5.65, 0.49, 19.32], [1.88, 0.49, 19.32], [1.88, 5.04, 20.03], [5.65, 5.04, 20.03], [7.51, 3.37, 20.76], [3.77, 3.34, 20.82], [1.95, 1.62, 21.76], [5.56, 1.64, 21.78], [7.51, 8.04, 2.29], [3.76, 8.01, 2.29], [5.65, 9.74, 3.3], [9.38, 9.74, 3.3], [3.76, 11.44, 4.06], [7.52, 11.44, 4.06], [3.76, 6.9, 4.73], [7.51, 6.92, 4.77], [5.64, 8.58, 5.56], [9.38, 8.58, 5.56], [3.76, 10.31, 6.45], [7.52, 10.35, 6.5], [5.63, 11.99, 7.31], [9.42, 12.01, 7.26], [9.39, 7.44, 7.97], [5.63, 7.46, 7.97], [3.73, 9.1, 8.7], [7.51, 9.19, 8.79], [9.32, 10.86, 9.74], [5.76, 10.92, 9.82], [9.36, 6.27, 10.52], [3.72, 7.8, 10.95], [7.53, 7.94, 10.96], [5.5, 9.44, 12.13], [9.6, 9.41, 12.14], [7.54, 7.74, 13.19], [3.71, 7.68, 13.21], [7.6, 12.24, 13.44], [3.74, 12.3, 13.58], [5.64, 10.66, 14.36], [9.4, 10.65, 14.39], [7.52, 8.96, 15.35], [3.72, 8.95, 15.34], [9.4, 7.24, 16.13], [5.64, 7.24, 16.13], [9.41, 11.79, 16.78], [5.64, 11.78, 16.8], [7.51, 10.12, 17.63], [3.76, 10.11, 17.63], [9.41, 8.4, 18.5], [5.63, 8.39, 18.51], [7.53, 6.72, 19.33], [3.75, 6.72, 19.32], [3.75, 11.27, 20.03], [7.53, 11.27, 20.03], [9.39, 9.61, 20.75], [5.64, 9.57, 20.82], [3.83, 7.85, 21.76], [7.44, 7.87, 21.77], [5.65, 1.26, 13.35]]}, "run_times": ["search for forms and paths on the learned potential PET-MAD (179 atoms): 10,366 s on 16 vCPUs (AMD EPYC).", "r²SCAN relaxations of forms, paths and saddles in the DFT code, 19 runs (179 atoms): 14 to 275 s each on one H100.", "force constants on the learned potential PET-MAD, from which DFT's optimiser starts, 14 runs (179 atoms): 62 to 311 s each on 8 vCPUs (AMD EPYC, Intel Xeon).", "search for forms and paths on the learned potential PET-MAD, 17 runs (95 to 179 atoms): 3 to 2,186 s each on 8 vCPUs (AMD EPYC, Intel Xeon).", "r²SCAN single point, with a search for lower electronic states, in the DFT code, 17 runs (179 to 324 atoms): 63 to 106 s each on one H100.", "PBEsol stresses of the perfect crystal, for its lattice, in the DFT code (3 atoms): 6 s on 16 vCPUs (AMD EPYC).", "PBEsol single point, with a search for lower electronic states, in the DFT code, 6 runs (179 to 180 atoms): 23 to 27 s each on one H100.", "RPBE stresses of the perfect crystal, for its lattice, in the DFT code (3 atoms): 6 s on 16 vCPUs (AMD EPYC).", "RPBE single point, with a search for lower electronic states, in the DFT code, 5 runs (179 atoms): 27 to 30 s each on one H100.", "RPBE single point, with a search for lower electronic states, in the DFT code (180 atoms): 26 s on one H200.", "r²SCAN relaxations of forms, paths and saddles in the DFT code, 8 runs (95 atoms): 100 to 1,308 s each on 8 vCPUs (AMD EPYC, AMD EPYC 9755).", "r²SCAN single point, with a search for lower electronic states, in the DFT code, 6 runs (95 to 96 atoms): 326 to 734 s each on 8 vCPUs (AMD EPYC, AMD EPYC 9755, Intel Xeon).", "PBEsol single point, with a search for lower electronic states, in the DFT code, 4 runs (95 to 96 atoms): 149 to 227 s each on 8 vCPUs (AMD EPYC, AMD EPYC 9755).", "RPBE single point, with a search for lower electronic states, in the DFT code, 4 runs (95 to 96 atoms): 137 to 272 s each on 8 vCPUs (AMD EPYC, AMD EPYC 9755).", "r²SCAN relaxation (95 atoms): 89 s on 8 vCPUs (AMD EPYC 9755).", "r²SCAN relaxation (323 atoms): 15 s on one H100."]}